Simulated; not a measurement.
{"formula": "Ba3UO6", "space_group": "P2_1/c", "property": "Bader charges", "method": {"name": "r²SCAN, with Bader's analysis of the density", "program": "our DFT code", "known_error": "In our tests on over 100 crystals, our DFT code's and VASP's mean charges of an element differed by 0.01 e in the median, and by about 0.3 e at most, in perchlorates, where our DFT code's match a calculation with all the electrons."}, "notes": ["A Bader charge is not an oxidation state: in a salt it's usually smaller, and in an alloy it also counts how the atoms share the space.", "Our own script averages the atoms' charges, and gives any maximum of the density on a bond between two like atoms of a non-metal or metalloid to those atoms.", "The values leave out spin–orbit coupling.", "The remaining notes are on the crystal's structure and ground state.", "Where empty 5f levels set the gap, that in r²SCAN can be far narrower than a hybrid functional's, and we haven't tested it against measurement.", "With spin–orbit coupling a gap in r²SCAN is usually too narrow, so it needn't be nearer the real one than the gap without."], "structure": {"cell": {"a": 6.321, "b": 6.501, "c": 11.03, "beta": 125.13}, "sites": [["Ba", "2a", 0, 0, 0], ["Ba", "4e", 0.2338, 0.0418, 0.746], ["U", "2d", 0.5, 0, 0.5], ["O", "4e", 0.1875, 0.1756, 0.4542], ["O", "4e", 0.2571, 0.7394, 0.4295], ["O", "4e", 0.3903, 0.0538, 0.2833]], "relaxed_in": "r²SCAN", "starting_structure": "a guess, made by putting other elements into another crystal's structure, and relaxing or resizing it with learned potentials"}, "values": {"mean_charges_e": {"Ba": 1.58, "U": 2.93, "O": -1.28}, "mean_basin_volumes_Å3": {"Ba": 24.7, "U": 14.2, "O": 16.2}}, "ground_state": {"method": "r²SCAN", "program": "our DFT code", "energy_above_hull_meV_per_atom": 0, "magnetic_order": "none"}, "run_times": {"this_property": ["Our DFT code, r²SCAN single point with Bader charges (20 atoms, 96 k-points): 10 s on 16 vCPUs (AMD EPYC)."]}}